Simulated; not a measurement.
{"series": "Defects on a site of As in zinc-blende AlAs, at the charge 0", "what_changes": "the guest", "about": "These values are gathered from the members' own records, and the series may have further members that aren't given here. A pair of members is compared in the methods that have both. The methods disagree on it if two put it in opposite orders, each by more than any stated margin, and it's otherwise too close to tell if one is within that margin. Signs are counted likewise. A percentage is null where the mean size is within the margin. Agreement between methods doesn't show that they're right.", "quantities": [{"quantity": "the relaxation volume, in Å³", "methods_and_checks": ["Plane-wave PAW DFT, from supercells' stresses, with each method on its own lattice. Against measurements, and as a share of their mean size, HSE06 missed the volumes of 12 dopants in Si, Ge, GaAs and diamond by 20% on average, the pressure shifts of 16 levels in Si, Ge, GaAs and InP by 19%, and the traceless dipoles of 6 defects in Si and diamond by 26%, with every clear sign right. Most of those levels' shifts are largely the band's own. No other host was checked, and so no oxide or nitride."], "members": [{"member": "Al on a site of As", "HSE06": 10.3, "DD-r²SCAN": 10.5, "r²SCAN": 9.7}, {"member": "O on a site of As", "HSE06": -22.3, "DD-r²SCAN": -21.7, "r²SCAN": -21.7}], "agreement": {"margin": 0.7, "all methods": {"on_each_member's_sign": {"agree": 2, "disagree": 0}, "on_each_pair's_order": {"agree": 1, "disagree": 0}}, "DD-r²SCAN against HSE06": {"on_each_member's_sign": {"agree": 2, "disagree": 0}, "on_each_pair's_order": {"agree": 1, "disagree": 0}, "mean_difference": 0.4, "mean_absolute_difference_as_percent_of_the_mean_size": 2.5, "mean_absolute_difference_in_changes_between_members_as_percent_of_their_mean_size": 1.2}, "r²SCAN against HSE06": {"on_each_member's_sign": {"agree": 2, "disagree": 0}, "on_each_pair's_order": {"agree": 1, "disagree": 0}, "mean_difference": 0.0, "mean_absolute_difference_as_percent_of_the_mean_size": 3.7, "mean_absolute_difference_in_changes_between_members_as_percent_of_their_mean_size": 3.7}}}]}